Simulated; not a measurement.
{"formula": "RaGdAuSe3", "space_group": "Cmcm", "property": "orbital make-up of the electronic states", "method": {"name": "r²SCAN+rVV10, with Löwdin's projections of the states", "program": "our DFT code", "known_error": "In our tests on 61 crystals, our DFT code and VASP agreed within 0.05 eV on a centre and 1 point on a share nine times in ten, but another choice of orbitals often changes a share by 10 to 60% of itself, and typically moves a centre by 0.1 eV, or by 0.3 for an early metal's d and 0.7 for a metal's p."}, "notes": ["Our DFT code projects the states on free atoms' orbitals, made orthogonal by Löwdin's method, and our own script averages over energy, so counts and shares are approximate.", "A shell's centre is the mean energy of the middle 80% of its filled states, over all its element's atoms, and its marks are the means around their 10% and 90% points. Its count includes its share of the bonds, so a formally empty shell has one too.", "r²SCAN puts Gd's filled 4f states about 3 eV too high, and its empty ones too low.", "Energies are from the valence-band top, and states are counted down to −12 eV, or −17 for Gd 5d and Se 4p. A shell may have gaps between its marks, so its centre is a mean and needn't be a level. Weight in a distant band can pull a mark far out, and the centre too.", "The shares of the highest filled and the lowest empty state are means over any states that are degenerate with them. Those within 0.3 eV can differ, since a flatter band nearby can outweigh that state.", "The rest of the states lies in shells that aren't named, such as most elements' outer s, or in no orbital, as between the atoms. Most metals' empty p shells aren't projected on, so their neighbours' counts and shares take in part of that weight.", "The empty d shell of Ra is projected on for the shares, and not for the counts.", "The d shells of Ra and Gd are wide enough to take in part of the neighbours' states, so their weight in the filled states can be too high.", "These states are calculated without spin–orbit coupling, which would split Au 5d, Gd 4f and Se 4p.", "The remaining notes are on the crystal's structure and ground state.", "Nearly all the compounds of Ra from which the hull is built are copies of like elements' compounds, so a missing competing phase is likelier than usual.", "The gap in r²SCAN+rVV10 is typically 20 to 30% too narrow, by our tests.", "r²SCAN+rVV10 can choose the wrong magnetic order, or give one to a crystal that really has none."], "values": {"filled_shells": {"Gd 5d": {"electrons_per_atom": 1.9, "centre_eV": null, "lower_mark_eV": null, "upper_mark_eV": -1.2}, "Gd 4f": {"electrons_per_atom": 7.1, "centre_eV": -5.06, "lower_mark_eV": -5.1, "upper_mark_eV": -4.9}, "Au 5d": {"electrons_per_atom": 9.7, "centre_eV": -3.79, "lower_mark_eV": -4.8, "upper_mark_eV": -1.3}, "Se 4p": {"electrons_per_atom": 4.9, "centre_eV": -2.53, "lower_mark_eV": -4.8, "upper_mark_eV": -0.8}}, "shares_within_0.3_eV_of_the_valence_band_top_percent": {"Se 4p": 71, "Au 5d": 20, "Gd 4f": 3, "Ra 6d": 2, "Gd 5d": 1, "the rest": 2}, "shares_within_0.3_eV_of_the_conduction_band_bottom_percent": {"Gd 4f": 33, "Gd 5d": 32, "Ra 6d": 18, "Se 4p": 5, "Au 5d": 2, "the rest": 11}, "shares_of_the_highest_filled_state_percent": {"Se 4p": 75, "Au 5d": 19, "Gd 4f": 3, "Ra 6d": 2, "the rest": 1}, "shares_of_the_lowest_empty_state_percent": {"Gd 5d": 51, "Ra 6d": 31, "Au 5d": 5, "Se 4p": 4, "the rest": 9}}, "structure": {"cell": {"a": 4.272, "b": 14.402, "c": 10.761}, "sites": [["Ra", "4c", 0, 0.2502, 0.25], ["Gd", "4a", 0, 0, 0], ["Au", "4c", 0, 0.5378, 0.25], ["Se", "4c", 0, 0.926, 0.25], ["Se", "8f", 0, 0.3639, 0.5481]], "relaxed_in": "r²SCAN+rVV10", "starting_structure": "a guess, made by putting other elements into another crystal's structure, with its cell estimated from like compounds, by learned potentials and a fit to DFT's volumes"}, "ground_state": {"method": "r²SCAN+rVV10", "program": "our DFT code", "energy_above_hull_meV_per_atom": 0, "magnetic_order": "antiferromagnetic"}, "notes_on_the_results": {"notes": ["Part of Gd 5d lies far down, among the s bands, which pull its lower mark down to −11.5 eV, and can pull its centre too, which comes out at −3.49 eV, so neither is given as a value."]}, "run_times": {"this_property": ["Our DFT code, r²SCAN+rVV10 single point with density of states, 2 runs (24 atoms, 4×4×4 k-mesh, 8×8×8 k-mesh for the density of states, spin-polarised): 15 to 24 min each on 16 vCPUs (Intel Xeon).", "Of these, the runs added for the analysis of the shells (methods run: r²SCAN+rVV10) used 4.1 vCPU-hours.", "Of these, the runs added for the analysis of the band edges (methods run: r²SCAN+rVV10) used 6.3 vCPU-hours.", "A calculation may also rest on runs that weren't added for it."]}}